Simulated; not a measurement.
{"material": "Pnma YCuS₂(001) on Fm-3m Li₂Te(111)", "family": "junctions of semiconductors and insulators", "design": {"substrate": "Li2Te", "film": "YCuS2", "fit": 1}, "method": "One abrupt interface between two stoichiometric slabs in vacuum, at 0 K, with the film strained to the substrate. Indices are on the axes of each space group's standard setting. Each crystal was relaxed beforehand in r²SCAN+rVV10 in VASP. The learned potential PET-MAD ranked its faces and endings, and with D3 chose the arrangement, and but for magnetic metals and some other magnets set the film's thinning and inner displacements and each slab's far face, which DFT holds as they are. r²SCAN+rVV10 in our DFT code (PAW, 480 eV, dipole correction) relaxed up to 6 Å on each side of the interface, and the same atoms of each slab alone, for up to three pairs of endings. The values are those of the pair with the highest work of separation less the cost of its two cuts, which is the potential's less what the bare slabs gain in DFT. Band edges are those of the unstrained bulk crystals in HSE06, plus any spin–orbit shift from r²SCAN in VASP, lined up by the atoms' potentials in each slab's middle, and followed to the interface along any field there.", "check_against_measurements": {"summary": "The valence offsets were compared with published measurements on 103 pairs, whatever face was measured, and the conduction offsets on 40, many of them derived from measured gaps. They were 0.91 and 0.93 eV off (root mean square). Half of the valence offsets were within 0.38 eV, but 19 missed by over 1 eV, and the worst by 3.9 eV. Sorted afterwards, those with a face that is said to be made neutral by a partly filled plane, or with a warning of a field, did no better than predicting no change, and those with a gap of over 6 eV were about 1.2 eV off. The work and the dipole are unchecked. About a fifth of the library was added after this comparison: most of its magnets, ordered alloys and semimetals, every crystal of over 24 atoms, and those with Pr, Nd or a noble gas.", "properties": {"valence offset": {"bar": "missed, with a mean error in a change of 0.92 eV, against a bar of 0.35 and 1.76 for predicting no change", "least_change_taken_as_resolved": "0.95 eV"}, "conduction offset": {"bar": "missed, with a mean error in a change of 0.70 eV, against a bar of 0.35 and 1.42 for predicting no change", "least_change_taken_as_resolved": "0.95 eV"}}}, "known_limit": "Our DFT code often warns that a k-mesh, which is shifted off Γ, lacks the crystal's symmetry. For 107 bulk crystals with that warning, the HSE06 gaps were within 0.1 eV of VASP's. Its effect on the slabs is untested.", "warnings": ["Nothing tests how far the two crystals would react in time, or whether this interface could be grown. Other faces, endings or oxygen contents can give very different values."], "caution": "Some of these results are doubtful; see the notes after them.", "substrate": {"formula": "Li2Te", "space_group": "Fm-3m", "lattice_lengths_A": [6.484, 6.484, 6.484], "face": "(111)", "cells_in_the_ending": 1, "outer_planes_before_relaxing": "Li, Te at 0.9 Å, Li at 1.9 Å", "on_the_relaxed_bare_face": "each element's outermost atom lies at a depth of 0.0 Å for Li and 0.7 Å for Te", "hse06_gap_eV": 2.92, "r2scan_rvv10_gap_without_spin_orbit_coupling_eV": 2.86, "spin_orbit_coupling_included": true, "bare_ionisation_energy_eV": 4.6, "bare_electron_affinity_eV": 1.68}, "film": {"formula": "YCuS2", "space_group": "Pnma", "lattice_lengths_A": [13.398, 3.93, 6.229], "face": "(001)", "cells_in_the_ending": 1, "outer_planes_before_relaxing": "Cu, S₂ at 0.8 Å, Y₂ at 2.3 Å (the cut goes through a plane of S₄, and leaves it partly filled, with S₂)", "on_the_relaxed_bare_face": "each element's outermost atom lies at a depth of 0.0 Å for Cu, 0.3 Å for S and 1.8 Å for Y", "note": "The lattice lengths are the unstrained crystal's, and the bare levels the strained film's.", "hse06_gap_eV": 2.65, "r2scan_rvv10_gap_without_spin_orbit_coupling_eV": 1.89, "spin_orbit_coupling_included": true, "bare_ionisation_energy_eV": 6.2, "bare_electron_affinity_eV": 3.55}, "fit": "2 cells of YCuS₂(001) on 6 of Li₂Te(111), with [010] along [1-21], in 109.2 Å² and 186 atoms; the film is strained by +2.7% and +1.0% in the plane and −1.7% along its normal", "values": {"valence_offset_eV": -1.12, "conduction_offset_eV": -1.39, "work_of_separation_J_per_m2": 0.36, "shortest_distance_across_A": 2.5, "interface_dipole_eV": 0.49, "alignment": "staggered (type II), with the lower conduction edge in YCuS₂ and the higher valence edge in Li₂Te"}, "standard_errors": {}, "definitions": {"valence_offset_eV": "The film's valence edge less the substrate's.", "conduction_offset_eV": "The film's conduction edge less the substrate's.", "work_of_separation_J_per_m2": "The energy to part the interface into two relaxed slabs, with the film still strained.", "shortest_distance_across_A": "The shortest distance between an atom of the substrate and one of the film.", "interface_dipole_eV": "How far joining raises the film's levels against the substrate's, from where a common vacuum level puts them."}, "search": ["the learned potential PET-MAD, with D3's dispersion, relaxed 32 placings, and has a work of separation of 0.44 J/m² for this one", "Li₂Te ends, before relaxing and in one cell of its face, in Li, Te at 0.9 Å, Li at 1.9 Å", "YCuS₂ ends, before relaxing and in one cell of its face, in Cu, S₂ at 0.8 Å, Y₂ at 2.3 Å (the cut goes through a plane of S₄, and leaves it partly filled, with S₂)"], "other_endings": [], "bonding": "shortest distance across 2.50 Å (S–Li, the film's atom first); contacts within 1.17 times their covalent radii and 0.7 Å of both atoms' shortest: S–Li 2.7 per nm² at 2.50–2.65 Å, Cu–Te 1.8 per nm² at 2.63–2.65 Å, Cu–Li 1.8 per nm² at 2.66–2.78 Å", "structure": {"cell_A": [[0.0, 7.941, 0.0], [-13.755, 0.0, 0.0], [0.0, 0.0, 51.2]], "symbols": "Li Te Li Li Te Li Li Te Li Li Te Li Li Te Li Li Te Li Li Te Li Li Te Li Li Te Li Li Te Li Li Te Li Li Te Li Li Te Li Li Te Li Li Te Li Li Te Li Li Te Li Li Te Li Li Te Li Li Te Li Li Te Li Li Te Li Li Te Li Li Te Li Li Te Li Li Te Li Li Te Li Li Te Li Li Te Li Li Te Li Cu S S Y Y Cu S S S S Cu Y Y Cu S S S S Cu Y Y Cu S S S S Cu Y Y Cu S S S S Cu Y Y Cu S S S S Cu Y Y S S Cu Cu S S Y Y Cu S S S S Cu Y Y Cu S S S S Cu Y Y Cu S S S S Cu Y Y Cu S S S S Cu Y Y Cu S S S S Cu Y Y S S Cu", "substrate_atoms": 90, "positions_from_the_learned_potential_A": [[-6.87, 1.33, 6.82], [-9.16, 2.65, 7.48], [-11.45, 3.98, 8.45], [-9.17, 2.65, 10.29], [-11.46, 3.97, 11.23], [-6.88, 1.32, 12.17], [-11.46, 3.97, 14.04], [-6.88, 1.32, 14.98], [-9.17, 2.65, 15.91], [-6.88, 1.32, 17.78], [-9.15, 2.64, 18.67], [-11.43, 3.97, 19.58], [-9.15, 2.67, 21.48], [-9.29, 0.03, 22.32], [-6.99, 1.35, 23.12], [-9.16, 5.3, 6.82], [-11.46, 6.62, 7.48], [-13.75, 0.0, 8.45], [-11.46, 6.62, 10.29], [0.0, 7.94, 11.23], [-9.17, 5.29, 12.17], [0.0, 7.94, 14.04], [-9.17, 5.29, 14.98], [-11.46, 6.62, 15.91], [-9.17, 5.29, 17.78], [-11.47, 6.61, 18.65], [-0.04, 0.01, 19.56], [-11.58, 6.62, 21.47], [-11.36, 3.97, 22.33], [-9.09, 5.37, 23.2], [-2.29, 1.33, 6.82], [-4.58, 2.65, 7.48], [-6.87, 3.98, 8.45], [-4.59, 2.65, 10.29], [-6.88, 3.97, 11.23], [-2.29, 1.32, 12.17], [-6.88, 3.97, 14.04], [-2.29, 1.32, 14.98], [-4.58, 2.65, 15.91], [-2.29, 1.32, 17.78], [-4.58, 2.64, 18.71], [-6.86, 3.96, 19.67], [-4.54, 2.66, 21.56], [-4.65, 0.01, 22.52], [-2.28, 1.32, 23.18], [-4.58, 5.3, 6.82], [-6.87, 6.62, 7.48], [-9.16, 0.0, 8.45], [-6.88, 6.62, 10.29], [-9.17, 7.94, 11.23], [-4.58, 5.29, 12.17], [-9.17, 7.94, 14.04], [-4.58, 5.29, 14.98], [-6.88, 6.62, 15.91], [-4.58, 5.29, 17.78], [-6.89, 6.62, 18.71], [-9.21, 7.93, 19.57], [-6.89, 6.62, 21.52], [-6.85, 3.98, 22.47], [-4.55, 5.3, 23.2], [-11.46, 1.33, 6.82], [-13.75, 2.65, 7.48], [-2.29, 3.98, 8.45], [-0.0, 2.65, 10.29], [-2.29, 3.97, 11.23], [-11.46, 1.32, 12.17], [-2.29, 3.97, 14.04], [-11.46, 1.32, 14.98], [0.0, 2.65, 15.91], [-11.46, 1.32, 17.78], [-13.75, 2.67, 18.67], [-2.28, 3.98, 19.7], [-0.02, 2.65, 21.49], [-0.11, 7.91, 22.23], [-11.87, 1.35, 23.47], [-13.75, 5.3, 6.82], [-2.29, 6.62, 7.48], [-4.58, 0.0, 8.45], [-2.29, 6.62, 10.29], [-4.58, 7.94, 11.23], [-0.0, 5.29, 12.17], [-4.58, 7.94, 14.04], [0.0, 5.29, 14.98], [-2.29, 6.62, 15.91], [0.0, 5.29, 17.78], [-2.33, 6.61, 18.67], [-4.6, 0.01, 19.69], [-2.33, 6.58, 21.51], [-2.25, 3.98, 22.51], [-13.58, 5.25, 23.69], [-3.45, 7.88, 44.38], [-2.32, 5.89, 44.01], [-5.64, 7.88, 44.08], [-1.31, 7.88, 42.37], [-4.89, 5.89, 42.58], [-9.23, 5.89, 41.3], [-0.13, 5.89, 41.03], [-3.48, 7.88, 40.92], [-10.31, 7.88, 40.94], [-7.03, 5.89, 40.88], [-2.29, 5.9, 40.15], [-11.64, 5.89, 39.45], [-7.93, 7.88, 39.32], [-3.54, 7.88, 38.6], [-12.56, 7.87, 37.91], [-9.29, 5.9, 37.88], [-2.41, 5.9, 37.82], [-5.69, 7.87, 37.8], [-10.42, 7.88, 37.09], [-1.06, 7.89, 36.37], [-4.75, 5.89, 36.27], [-9.15, 5.92, 35.56], [-0.13, 5.91, 34.85], [-3.41, 7.89, 34.82], [-10.29, 7.88, 34.76], [-7.01, 5.91, 34.73], [-2.27, 5.91, 34.02], [-11.63, 5.89, 33.3], [-7.94, 7.89, 33.21], [-3.54, 7.88, 32.49], [-12.56, 7.87, 31.78], [-9.29, 5.9, 31.76], [-2.41, 5.9, 31.7], [-5.69, 7.87, 31.67], [-10.4, 7.89, 31.02], [-1.06, 7.88, 30.28], [-4.75, 5.89, 30.14], [-9.1, 5.89, 29.45], [-0.14, 5.91, 28.7], [-3.43, 7.88, 28.62], [-10.35, 7.87, 28.69], [-6.99, 5.9, 28.49], [-2.35, 5.89, 28.29], [-11.7, 5.91, 27.09], [-8.23, 7.88, 27.19], [-12.35, 7.89, 25.5], [-9.29, 5.81, 25.62], [-10.15, 7.84, 24.82], [-3.45, 3.91, 44.38], [-2.32, 1.92, 44.01], [-5.64, 3.91, 44.08], [-1.31, 3.91, 42.37], [-4.89, 1.92, 42.58], [-9.23, 1.92, 41.3], [-0.13, 1.92, 41.03], [-3.48, 3.91, 40.92], [-10.31, 3.91, 40.94], [-7.03, 1.92, 40.88], [-2.29, 1.93, 40.15], [-11.64, 1.92, 39.45], [-7.93, 3.91, 39.32], [-3.54, 3.91, 38.6], [-12.56, 3.9, 37.91], [-9.29, 1.93, 37.88], [-2.41, 1.93, 37.82], [-5.69, 3.9, 37.8], [-10.42, 3.91, 37.09], [-1.06, 3.92, 36.37], [-4.75, 1.92, 36.27], [-9.15, 1.94, 35.56], [-0.13, 1.94, 34.85], [-3.41, 3.92, 34.82], [-10.29, 3.91, 34.76], [-7.01, 1.94, 34.73], [-2.27, 1.94, 34.02], [-11.63, 1.92, 33.3], [-7.94, 3.92, 33.21], [-3.54, 3.9, 32.49], [-12.56, 3.9, 31.78], [-9.29, 1.93, 31.76], [-2.41, 1.93, 31.7], [-5.69, 3.9, 31.67], [-10.4, 3.92, 31.01], [-1.05, 3.91, 30.26], [-4.75, 1.92, 30.14], [-9.11, 1.93, 29.46], [-0.14, 1.91, 28.71], [-3.42, 3.9, 28.62], [-10.34, 3.91, 28.68], [-6.99, 1.9, 28.5], [-2.35, 1.92, 28.28], [-11.7, 1.93, 27.11], [-8.19, 3.89, 27.18], [-12.73, 3.91, 25.74], [-9.27, 1.97, 25.6], [-10.61, 3.81, 24.88]], "relaxed_positions_A": [[-6.87, 1.33, 6.82], [-9.16, 2.65, 7.48], [-11.45, 3.98, 8.45], [-9.17, 2.65, 10.29], [-11.46, 3.97, 11.23], [-6.88, 1.32, 12.17], [-11.46, 3.97, 14.04], [-6.88, 1.32, 14.98], [-9.17, 2.65, 15.91], [-6.88, 1.32, 17.78], [-9.14, 2.64, 18.69], [-11.42, 3.96, 19.58], [-9.14, 2.68, 21.47], [-9.29, 0.05, 22.37], [-6.98, 1.35, 23.16], [-9.16, 5.3, 6.82], [-11.46, 6.62, 7.48], [-13.75, 0.0, 8.45], [-11.46, 6.62, 10.29], [0.0, 7.94, 11.23], [-9.17, 5.29, 12.17], [0.0, 7.94, 14.04], [-9.17, 5.29, 14.98], [-11.46, 6.62, 15.91], [-9.17, 5.29, 17.78], [-11.47, 6.61, 18.67], [-0.05, 0.0, 19.58], [-11.58, 6.64, 21.46], [-11.35, 3.97, 22.39], [-9.09, 5.39, 23.2], [-2.29, 1.33, 6.82], [-4.58, 2.65, 7.48], [-6.87, 3.98, 8.45], [-4.59, 2.65, 10.29], [-6.88, 3.97, 11.23], [-2.29, 1.32, 12.17], [-6.88, 3.97, 14.04], [-2.29, 1.32, 14.98], [-4.58, 2.65, 15.91], [-2.29, 1.32, 17.78], [-4.58, 2.64, 18.74], [-6.85, 3.97, 19.7], [-4.55, 2.65, 21.57], [-4.65, 0.01, 22.59], [-2.28, 1.3, 23.2], [-4.58, 5.3, 6.82], [-6.87, 6.62, 7.48], [-9.16, 0.0, 8.45], [-6.88, 6.62, 10.29], [-9.17, 7.94, 11.23], [-4.58, 5.29, 12.17], [-9.17, 7.94, 14.04], [-4.58, 5.29, 14.98], [-6.88, 6.62, 15.91], [-4.58, 5.29, 17.78], [-6.89, 6.62, 18.74], [-9.22, 7.93, 19.57], [-6.88, 6.61, 21.53], [-6.84, 3.98, 22.55], [-4.53, 5.29, 23.22], [-11.46, 1.33, 6.82], [-13.75, 2.65, 7.48], [-2.29, 3.98, 8.45], [-0.0, 2.65, 10.29], [-2.29, 3.97, 11.23], [-11.46, 1.32, 12.17], [-2.29, 3.97, 14.04], [-11.46, 1.32, 14.98], [0.0, 2.65, 15.91], [-11.46, 1.32, 17.78], [-13.75, 2.67, 18.7], [-2.29, 3.97, 19.71], [-0.03, 2.64, 21.49], [-0.12, 7.9, 22.28], [-11.86, 1.34, 23.44], [-13.75, 5.3, 6.82], [-2.29, 6.62, 7.48], [-4.58, 0.0, 8.45], [-2.29, 6.62, 10.29], [-4.58, 7.94, 11.23], [0.0, 5.29, 12.17], [-4.58, 7.94, 14.04], [0.0, 5.29, 14.98], [-2.29, 6.62, 15.91], [0.0, 5.29, 17.78], [-2.33, 6.61, 18.69], [-4.6, 0.01, 19.72], [-2.33, 6.57, 21.5], [-2.25, 3.97, 22.55], [-13.63, 5.24, 23.67], [-3.44, 7.88, 44.43], [-2.31, 5.9, 44.05], [-5.62, 7.88, 44.12], [-1.29, 7.88, 42.41], [-4.88, 5.9, 42.62], [-9.22, 5.9, 41.35], [-0.11, 5.9, 41.07], [-3.47, 7.88, 40.96], [-10.29, 7.88, 40.98], [-7.01, 5.9, 40.92], [-2.27, 5.9, 40.19], [-11.63, 5.89, 39.49], [-7.91, 7.88, 39.36], [-3.52, 7.88, 38.64], [-12.55, 7.88, 37.95], [-9.27, 5.9, 37.92], [-2.39, 5.9, 37.86], [-5.67, 7.88, 37.84], [-10.41, 7.88, 37.13], [-1.05, 7.9, 36.41], [-4.74, 5.89, 36.32], [-9.13, 5.92, 35.6], [-0.11, 5.92, 34.89], [-3.39, 7.89, 34.86], [-10.27, 7.89, 34.8], [-6.99, 5.92, 34.78], [-2.25, 5.92, 34.06], [-11.61, 5.89, 33.35], [-7.92, 7.9, 33.25], [-3.53, 7.88, 32.53], [-12.55, 7.88, 31.83], [-9.27, 5.9, 31.8], [-2.39, 5.9, 31.74], [-5.67, 7.88, 31.71], [-10.39, 7.88, 31.05], [-1.04, 7.88, 30.3], [-4.75, 5.9, 30.17], [-9.11, 5.89, 29.48], [-0.12, 5.92, 28.75], [-3.4, 7.88, 28.65], [-10.33, 7.88, 28.74], [-6.99, 5.9, 28.54], [-2.34, 5.9, 28.32], [-11.67, 5.91, 27.1], [-8.2, 7.88, 27.21], [-12.35, 7.91, 25.55], [-9.27, 5.82, 25.66], [-10.15, 7.82, 24.86], [-3.44, 3.91, 44.43], [-2.31, 1.93, 44.05], [-5.62, 3.91, 44.12], [-1.29, 3.91, 42.41], [-4.88, 1.93, 42.62], [-9.22, 1.93, 41.35], [-0.11, 1.93, 41.07], [-3.47, 3.91, 40.96], [-10.29, 3.91, 40.98], [-7.01, 1.93, 40.92], [-2.27, 1.93, 40.19], [-11.63, 1.92, 39.49], [-7.91, 3.91, 39.36], [-3.52, 3.91, 38.64], [-12.55, 3.9, 37.95], [-9.27, 1.93, 37.92], [-2.39, 1.93, 37.86], [-5.67, 3.91, 37.84], [-10.41, 3.91, 37.13], [-1.05, 3.93, 36.41], [-4.74, 1.92, 36.32], [-9.13, 1.95, 35.6], [-0.11, 1.95, 34.89], [-3.39, 3.92, 34.86], [-10.27, 3.92, 34.8], [-6.99, 1.95, 34.78], [-2.25, 1.95, 34.06], [-11.61, 1.92, 33.35], [-7.92, 3.93, 33.25], [-3.53, 3.91, 32.53], [-12.55, 3.9, 31.83], [-9.27, 1.93, 31.8], [-2.39, 1.93, 31.74], [-5.67, 3.91, 31.71], [-10.4, 3.92, 31.04], [-1.03, 3.92, 30.28], [-4.74, 1.92, 30.18], [-9.11, 1.93, 29.49], [-0.13, 1.91, 28.76], [-3.4, 3.91, 28.65], [-10.32, 3.92, 28.73], [-6.99, 1.91, 28.55], [-2.34, 1.93, 28.33], [-11.67, 1.94, 27.13], [-8.18, 3.9, 27.21], [-12.71, 3.92, 25.78], [-9.26, 1.97, 25.66], [-10.59, 3.81, 24.92]], "largest_force_eV_per_A": 0.045}, "notes_on_the_results": {"warnings": ["YCuS₂'s bare levels, and so the dipole, are those of its partly filled plane, and may be far from a real surface's. So may the line-up, where the crystals hardly bond."]}, "run_times": ["structure search with the learned potential PET-MAD and D3 (186 atoms): 152 s on 16 vCPUs (Intel Xeon).", "r²SCAN+rVV10 potentials and edges of a bulk crystal in our DFT code, 2 runs (3 to 16 atoms): 5 s each on 16 vCPUs (AMD EPYC).", "HSE06 band edges of a bulk crystal in our DFT code, 2 runs (3 to 16 atoms): 6 to 10 s each on 16 vCPUs (AMD EPYC, Intel Xeon).", "r²SCAN+rVV10 relaxation of a slab in our DFT code, 3 runs (90 to 186 atoms): 40 to 528 s each on 16 vCPUs (Intel Xeon).", "r²SCAN+rVV10 single point of a slab in our DFT code, 3 runs (90 to 186 atoms): 59 to 410 s each on 16 vCPUs (Intel Xeon)."]}